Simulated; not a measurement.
{"property": "segregation of a dopant, solute or vacancy to a planar fault", "host": "SiC", "host_structure": "4H", "fault": "double Shockley stacking fault (6,2) on (0 0 0 1)", "guest": "Ti on a site of Si, neutral", "series": ["Guests on sites of Si at the double Shockley stacking fault (6,2) on (0 0 0 1) in 4H-SiC"], "definition": "A segregation energy is that of the cell with the guest at a site, less that with it at the reference, 14.2 Å from the fault's middle. A negative one means that the fault binds the guest. The fault's numbers are Zhdanov's, counted towards the Si face. The record is for this charge alone, which needn't be the stable one. The perfect crystal has two unlike sites, and the reference is the lower, which is cubic. Far from the fault the hexagonal one lies 0.110 eV higher in r²SCAN, and that much of such a site's energy isn't the fault's doing.", "method": "r²SCAN in VASP 6.6.1, with plane waves and PAW, in a fixed periodic cell of 288 sites, in which the faults lie 30 Å apart and the guest 10.7 Å from its images. The learned potential PET-MAD, which knows no charge, relaxed 24 starts, with the guest or its neighbours pushed off each site. r²SCAN relaxed every atom, from each ideal site, shaken and without symmetry. It took the PAW files C, Si and Ti_sv, and our own optimiser moved the atoms. Any Bader charges are critic2's, on VASP's grid, and any moments are within the PAW spheres. The plane waves had a cutoff of 500 eV, with Gaussian smearing of 0.01 eV, and energies are taken to zero width. The k-mesh was 2×2×1, shifted off Γ. Each final structure was run with and without spin, unless it had closed shells and a gap of over 0.4 eV, and the lower state kept. HSE06 and PBEsol repeated the main sites as single points on r²SCAN's structures, at 500 and 500 eV. The structures were scaled by 1.001 for PBEsol, which brings the pure host to that functional's own volume. HSE06 began from r²SCAN's spin, at the one k-point (¼, ¼, ¼) and with a coarser grid for the orbitals, and its energies add r²SCAN's change from those to its own mesh and grid. There is no spin–orbit coupling, and no vibration or temperature. Neighbours are listed out to 2.30 Å, or to 1.22 times the nearest one's distance if that is more. The clean fault's and the perfect crystal's values are from smaller cells, with their own meshes and cutoffs.", "known_errors": "No segregation energy has been checked against a measurement. Wider or longer cells moved ten guests' energies by 0.003 eV (3%) on average, and at most by 0.019. A search with about three times the starts, and harder shakes, changed one of 32 cases drawn at random by over 0.01 eV: an interstitial H, by 0.08. None of those guests had a lone pair. Any checks and tests that are quoted were made in another program, our DFT code, on like cells. On 33 cases in semiconductors, the two programs' segregation energies differed on average by 0.005 eV (2%) in r²SCAN and 0.004 (2%) in HSE06, and at most by 0.04 of 1.5 eV.", "segregation_energy_on_the_site_nearest_the_fault's_middle_eV": {"r2SCAN": 0.089, "HSE06": 0.083, "PBEsol": 0.059}, "agreement": "The methods agree on the sign. They span 0.03, or 39% of their mean size.", "lowest_site_near_the_fault": {"height_ang": 4.08, "segregation_energy_eV": {"r2SCAN": 0.085, "HSE06": 0.078, "PBEsol": 0.055}}, "sites": [{"height_ang": -0.95, "segregation_energy_eV": {"r2SCAN": 0.089, "HSE06": 0.083, "PBEsol": 0.059}, "r2SCAN": {"without_the_guest": {"stacking": "cubic", "neighbours_ang": "3 C at 1.883, 1 C at 1.888"}, "neighbours_ang": "3 C at 1.998, 1 C at 2.005", "move_off_the_site_ang": 0.0, "bader_charge_e": 1.8, "gap_on_a_mesh_that_misses_the_band_edges_eV": 2.26}}, {"height_ang": 1.57, "segregation_energy_eV": {"r2SCAN": 0.088, "HSE06": 0.082, "PBEsol": 0.057}, "r2SCAN": {"without_the_guest": {"stacking": "cubic", "neighbours_ang": "3 C at 1.883, 1 C at 1.888"}, "neighbours_ang": "3 C at 1.998, 1 C at 2.005", "move_off_the_site_ang": 0.0, "bader_charge_e": 1.8, "gap_on_a_mesh_that_misses_the_band_edges_eV": 2.24}}, {"height_ang": -3.46, "segregation_energy_eV": {"r2SCAN": 0.099}, "r2SCAN": {"without_the_guest": {"stacking": "cubic", "neighbours_ang": "3 C at 1.883, 1 C at 1.888"}, "neighbours_ang": "3 C at 1.998, 1 C at 2.005", "move_off_the_site_ang": 0.0, "bader_charge_e": 1.8, "gap_on_a_mesh_that_misses_the_band_edges_eV": 2.28}}, {"height_ang": 4.08, "segregation_energy_eV": {"r2SCAN": 0.085, "HSE06": 0.078, "PBEsol": 0.055}, "r2SCAN": {"without_the_guest": {"stacking": "cubic", "neighbours_ang": "4 C at 1.884"}, "neighbours_ang": "3 C at 1.998, 1 C at 2.005", "move_off_the_site_ang": 0.0, "bader_charge_e": 1.8, "gap_on_a_mesh_that_misses_the_band_edges_eV": 2.24}}, {"height_ang": -13.53, "segregation_energy_eV": {"r2SCAN": 0.11}, "r2SCAN": {"without_the_guest": {"stacking": "hexagonal", "neighbours_ang": "3 C at 1.885, 1 C at 1.892"}, "neighbours_ang": "4 C at 2.000", "move_off_the_site_ang": 0.0, "bader_charge_e": 1.8, "gap_on_a_mesh_that_misses_the_band_edges_eV": 2.33}}, {"height_ang": 14.15, "role": "the reference", "stands_at_eV": 0.0, "r2SCAN": {"without_the_guest": {"stacking": "cubic", "neighbours_ang": "4 C at 1.883"}, "neighbours_ang": "3 C at 2.001, 1 C at 2.021", "move_off_the_site_ang": 0.05, "bader_charge_e": 1.8, "gap_on_a_mesh_that_misses_the_band_edges_eV": 2.31}}], "relaxation_volume_at_the_reference_from_the_cell's_pressure_r2SCAN_ang3": 5.3, "clean_fault_r2SCAN": {"energy_mJ_per_m2": -1.0, "expansion_along_the_normal_ang": -0.014, "volume_for_each_site_ang3": 10.31}, "perfect_crystal_r2SCAN": {"space_group": "P6_3mc (186)", "unstrained_cell_to_which_the_indices_refer": {"a_ang": 3.076, "b_ang": 3.076, "c_ang": 10.071, "alpha": 90.0, "beta": 90.0, "gamma": 120.0}, "bulk_modulus_at_fixed_shape_and_sites_GPa": 228, "unstrained_gap_on_its_own_denser_mesh_eV": 2.61}, "structures_r2SCAN": {"about": "The atoms are those nearest the guest, in Å from it, with z along the fault's normal.", "cell_ang": [[9.228, -5.328, 0.0], [0.0, 10.655, 0.0], [-1.538, 0.888, 30.199]], "at_a_height_of_-0.95_ang": ["Ti 0.000 0.000 0.000", "C 1.630 -0.941 -0.670", "C -1.630 -0.942 -0.670", "C 0.001 1.882 -0.670", "C 0.001 -0.001 2.005", "Si -3.095 -0.002 -0.003", "Si -1.546 2.681 -0.003", "Si 1.548 2.681 -0.003", "Si 3.096 -0.002 -0.003", "Si -1.548 -2.681 -0.003", "Si 1.550 -2.681 -0.003", "Si -1.547 0.893 2.535", "Si 1.549 0.893 2.535", "Si 0.001 -1.788 2.535", "Si -1.549 -0.895 -2.538", "Si 0.001 1.789 -2.538", "Si 1.550 -0.895 -2.538"], "at_the_reference": ["Ti 0.000 0.000 0.000", "C -1.648 -0.951 -0.617", "C 1.648 -0.951 -0.617", "C 0.000 1.904 -0.617", "C 0.000 0.000 2.021", "Si 1.560 -0.900 -2.480", "Si -1.561 -0.900 -2.480", "Si -0.001 1.803 -2.480", "C -0.001 0.001 -3.075", "Si 1.548 2.686 0.052", "Si 3.100 -0.002 0.052", "Si -1.552 -2.684 0.052", "Si 1.552 -2.684 0.052", "Si -3.101 -0.002 0.052", "Si -1.548 2.686 0.052", "Si 1.545 0.892 2.581", "Si 0.001 -1.784 2.581", "Si -1.544 0.892 2.581"]}, "run_times": ["r²SCAN relaxation of the perfect crystal, in VASP (8 atoms): 614 s on 16 vCPUs (AMD EPYC).", "r²SCAN relaxation of a fault, with single points of it and of the perfect crystal, in VASP (24 atoms): 540 s on 32 vCPUs (AMD EPYC).", "a search of a guest's sites and forms on the learned potential PET-MAD (288 atoms): 121 s on 16 vCPUs (Intel Xeon).", "r²SCAN runs of the wide cell without a guest, in VASP, 2 runs (288 atoms): 983 to 5,371 s each on 32 vCPUs (AMD EPYC, Intel Xeon).", "r²SCAN relaxation and single point of a guest at one site, in VASP, 6 runs (288 atoms): 3,024 to 5,289 s each on 32 vCPUs (AMD EPYC).", "HSE06 single points on r²SCAN's structures, in VASP, 4 runs (288 atoms): 3,034 to 3,784 s each on 32 vCPUs (AMD EPYC, Intel Xeon).", "PBEsol search for the perfect crystal's volume, in VASP (8 atoms): 41 s on 16 vCPUs (AMD EPYC).", "PBEsol single points on r²SCAN's structures, in VASP, 4 runs (288 atoms): 406 to 552 s each on 32 vCPUs (AMD EPYC, Intel Xeon)."]}